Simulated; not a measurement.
{"material": "Pm-3m RbCaF₃(100) on P-3m1 PtS₂(0001)", "family": "junctions of semiconductors and insulators", "design": {"substrate": "PtS2", "film": "RbCaF3", "fit": 1}, "method": "One abrupt interface between two stoichiometric slabs in vacuum, at 0 K, with the film strained to the substrate. Indices are on the axes of each space group's standard setting. Each crystal was relaxed beforehand in r²SCAN+rVV10 in VASP. The learned potential PET-MAD ranked its faces and endings, and with D3 chose the arrangement, and but for magnetic metals and some other magnets set the film's thinning and inner displacements and each slab's far face, which DFT holds as they are. r²SCAN+rVV10 in our DFT code (PAW, 480 eV, dipole correction) relaxed up to 6 Å on each side of the interface, and the same atoms of each slab alone, for up to three pairs of endings. The values are those of the pair with the highest work of separation less the cost of its two cuts, which is the potential's less what the bare slabs gain in DFT. Band edges are those of the unstrained bulk crystals in HSE06, plus any spin–orbit shift from r²SCAN in VASP, lined up by the atoms' potentials in each slab's middle, and followed to the interface along any field there.", "check_against_measurements": {"summary": "The valence offsets were compared with published measurements on 103 pairs, whatever face was measured, and the conduction offsets on 40, many of them derived from measured gaps. They were 0.91 and 0.93 eV off (root mean square). Half of the valence offsets were within 0.38 eV, but 19 missed by over 1 eV, and the worst by 3.9 eV. Sorted afterwards, those with a face that is said to be made neutral by a partly filled plane, or with a warning of a field, did no better than predicting no change, and those with a gap of over 6 eV were about 1.2 eV off. The work and the dipole are unchecked. About a fifth of the library was added after this comparison: most of its magnets, ordered alloys and semimetals, every crystal of over 24 atoms, and those with Pr, Nd or a noble gas.", "properties": {"valence offset": {"bar": "missed, with a mean error in a change of 0.92 eV, against a bar of 0.35 and 1.76 for predicting no change", "least_change_taken_as_resolved": "0.95 eV"}, "conduction offset": {"bar": "missed, with a mean error in a change of 0.70 eV, against a bar of 0.35 and 1.42 for predicting no change", "least_change_taken_as_resolved": "0.95 eV"}}}, "warnings": ["Nothing tests how far the two crystals would react in time, or whether this interface could be grown. Other faces, endings or oxygen contents can give very different values."], "substrate": {"formula": "PtS2", "space_group": "P-3m1", "lattice_lengths_A": [3.556, 3.556, 5.094], "face": "(0001)", "cells_in_the_ending": 1, "outer_planes_before_relaxing": "S, Pt at 1.2 Å, S at 2.5 Å", "on_the_relaxed_bare_face": "each element's outermost atom lies at a depth of 0.0 Å for S and 1.2 Å for Pt", "hse06_gap_eV": 1.2, "r2scan_rvv10_gap_without_spin_orbit_coupling_eV": 0.73, "spin_orbit_coupling_included": true, "bare_ionisation_energy_eV": 5.98, "bare_electron_affinity_eV": 4.78}, "film": {"formula": "RbCaF3", "space_group": "Pm-3m", "lattice_lengths_A": [4.438, 4.438, 4.438], "face": "(100)", "cells_in_the_ending": 1, "outer_planes_before_relaxing": "CaF₂, RbF at 2.2 Å", "on_the_relaxed_bare_face": "each element's outermost atom lies at a depth of 0.0 Å for Ca, 0.0 Å for F and 2.1 Å for Rb", "note": "The lattice lengths are the unstrained crystal's, and the bare levels the strained film's.", "hse06_gap_eV": 8.72, "r2scan_rvv10_gap_without_spin_orbit_coupling_eV": 7.38, "spin_orbit_coupling_included": true, "bare_ionisation_energy_eV": 8.14, "bare_electron_affinity_eV": -0.57}, "fit": "5 cells of RbCaF₃(100) on 9 of PtS₂(0001), with [011] along [1-100], in 98.6 Å² and 260 atoms; the film is strained by +2.0% and −1.8% in the plane and +0.2% along its normal", "values": {"valence_offset_eV": -2.3, "conduction_offset_eV": 5.21, "work_of_separation_J_per_m2": 0.3, "shortest_distance_across_A": 2.98, "interface_dipole_eV": -0.14, "alignment": "straddling (type I), with the lower conduction edge in PtS₂ and the higher valence edge in PtS₂"}, "standard_errors": {}, "definitions": {"valence_offset_eV": "The film's valence edge less the substrate's.", "conduction_offset_eV": "The film's conduction edge less the substrate's.", "work_of_separation_J_per_m2": "The energy to part the interface into two relaxed slabs, with the film still strained.", "shortest_distance_across_A": "The shortest distance between an atom of the substrate and one of the film.", "interface_dipole_eV": "How far joining raises the film's levels against the substrate's, from where a common vacuum level puts them."}, "search": ["the learned potential PET-MAD, with D3's dispersion, relaxed 32 placings of 2 pairs of endings, and has a work of separation of 0.39 J/m² for this one", "PtS₂ ends, before relaxing and in one cell of its face, in S, Pt at 1.2 Å, S at 2.5 Å", "RbCaF₃ ends, before relaxing and in one cell of its face, in CaF₂, RbF at 2.2 Å"], "other_endings": ["in the same DFT with RbCaF₃ ending in RbF, CaF₂ at 2.2 Å, which ranks 0.04 J/m² behind: valence offset −2.87 eV, conduction offset +4.64 eV, dipole −0.35 eV and work of separation 0.25 J/m², with a bare ionisation energy of 8.50 eV for RbCaF₃ and F–S nearest across (its joined cell's furthest atom, of Rb, moved 0.33 Å)"], "bonding": "shortest distance across 2.98 Å (Ca–S, the film's atom first); contacts within 1.17 times their covalent radii and 0.7 Å of both atoms' shortest: Ca–S 5.1 per nm² at 2.98–3.26 Å", "structure": {"cell_A": [[0.0, 6.159, 0.0], [-16.003, -3.08, 0.0], [0.0, 0.0, 60.48]], "symbols": "S Pt S S Pt S S Pt S S Pt S S Pt S S Pt S S Pt S S Pt S S Pt S S Pt S S Pt S S Pt S S Pt S S Pt S S Pt S S Pt S S Pt S S Pt S S Pt S S Pt S S Pt S S Pt S S Pt S S Pt S S Pt S S Pt S S Pt S S Pt S S Pt S S Pt S S Pt S S Pt S S Pt S S Pt S S Pt S S Pt S S Pt S S Pt S S Pt S S Pt S S Pt S S Pt S S Pt S S Pt S S Pt S Rb F Ca F F Rb F Ca F F Rb F Ca F F Rb F Ca F F Rb F Ca F F Rb F Ca F F Rb F Ca F F Rb F Ca F F Rb F Ca F F Rb F Ca F F Rb F Ca F F Rb F Ca F F Rb F Ca F F Rb F Ca F F Rb F Ca F F Rb F Ca F F Rb F Ca F F Rb F Ca F F Rb F Ca F F Rb F Ca F F Rb F Ca F F Rb F Ca F F Rb F Ca F F Rb F Ca F F Rb F Ca F F", "substrate_atoms": 135, "positions_from_the_learned_potential_A": [[-12.45, 1.02, 7.41], [-14.23, -0.01, 8.65], [-14.23, 2.05, 9.86], [-12.45, 1.03, 12.5], [-14.22, -0.0, 13.72], [-14.22, 2.05, 14.95], [-12.45, 1.03, 17.59], [-14.22, -0.0, 18.82], [-14.22, 2.05, 20.04], [-12.45, 1.03, 22.68], [-14.22, -0.0, 23.91], [-14.22, 2.05, 25.13], [-12.44, 1.04, 27.8], [-14.23, 0.0, 29.0], [-14.23, 2.05, 30.23], [-8.89, 1.02, 7.41], [-10.67, -0.01, 8.65], [-10.67, 2.05, 9.86], [-8.89, 1.03, 12.5], [-10.67, -0.0, 13.72], [-10.67, 2.05, 14.95], [-8.89, 1.03, 17.59], [-10.67, -0.0, 18.82], [-10.67, 2.05, 20.04], [-8.89, 1.03, 22.68], [-10.67, -0.0, 23.91], [-10.67, 2.05, 25.13], [-8.9, 1.02, 27.79], [-10.66, 0.01, 29.02], [-10.66, 2.06, 30.22], [-10.67, 4.1, 7.41], [-12.45, 3.07, 8.65], [-12.45, -1.03, 9.86], [-10.67, -2.05, 12.5], [-12.45, 3.08, 13.72], [-12.45, -1.03, 14.95], [-10.67, -2.05, 17.59], [-12.45, 3.08, 18.82], [-12.45, -1.03, 20.04], [-10.67, -2.05, 22.68], [-12.45, 3.08, 23.91], [-12.45, -1.03, 25.13], [-10.67, -2.04, 27.8], [-12.45, 3.09, 29.02], [-12.46, -1.02, 30.23], [-5.34, 1.02, 7.41], [-7.12, -0.01, 8.65], [-7.12, 2.05, 9.86], [-5.33, 1.03, 12.5], [-7.11, -0.0, 13.72], [-7.11, 2.05, 14.95], [-5.33, 1.03, 17.59], [-7.11, -0.0, 18.82], [-7.11, 2.05, 20.04], [-5.33, 1.03, 22.68], [-7.11, -0.0, 23.91], [-7.11, 2.05, 25.13], [-5.32, 1.02, 27.8], [-7.11, -0.0, 28.99], [-7.11, 2.05, 30.24], [-7.12, 4.1, 7.41], [-8.89, 3.07, 8.65], [-8.89, -1.03, 9.86], [-7.11, 4.11, 12.5], [-8.89, 3.08, 13.72], [-8.89, -1.03, 14.95], [-7.11, 4.11, 17.59], [-8.89, 3.08, 18.82], [-8.89, -1.03, 20.04], [-7.11, 4.11, 22.68], [-8.89, 3.08, 23.91], [-8.89, -1.03, 25.13], [-7.11, 4.1, 27.79], [-8.88, 3.08, 29.0], [-8.88, -1.03, 30.23], [-1.78, 1.02, 7.41], [-3.56, -0.01, 8.65], [-3.56, 2.05, 9.86], [-1.78, 1.03, 12.5], [-3.56, -0.0, 13.72], [-3.56, 2.05, 14.95], [-1.78, 1.03, 17.59], [-3.56, -0.0, 18.82], [-3.56, 2.05, 20.04], [-1.78, 1.03, 22.68], [-3.56, -0.0, 23.91], [-3.56, 2.05, 25.13], [-1.79, 1.03, 27.8], [-3.55, 0.0, 29.04], [-3.56, 2.07, 30.22], [-3.56, 4.1, 7.41], [-5.34, 3.07, 8.65], [-5.34, 5.13, 9.86], [-3.56, 4.11, 12.5], [-5.33, 3.08, 13.72], [-5.33, 5.13, 14.95], [-3.56, 4.11, 17.59], [-5.33, 3.08, 18.82], [-5.33, 5.13, 20.04], [-3.56, 4.11, 22.68], [-5.33, 3.08, 23.91], [-5.33, 5.13, 25.13], [-3.55, 4.12, 27.8], [-5.34, 3.08, 29.01], [-5.36, 5.12, 30.23], [-14.23, -2.06, 7.41], [-0.0, 6.15, 8.65], [-0.0, 2.05, 9.86], [-14.22, -2.05, 12.5], [0.0, 0.0, 13.72], [-16.0, -1.03, 14.95], [-14.22, -2.05, 17.59], [0.0, 0.0, 18.82], [-16.0, -1.03, 20.04], [-14.22, -2.05, 22.68], [0.0, 0.0, 23.91], [-16.0, -1.03, 25.13], [-14.21, -2.06, 27.79], [-16.0, 3.08, 29.0], [-16.0, -1.03, 30.24], [-0.0, 4.1, 7.41], [-1.78, 3.07, 8.65], [-1.78, 5.13, 9.86], [-0.0, 4.11, 12.5], [-1.78, 3.08, 13.72], [-1.78, 5.13, 14.95], [-0.0, 4.11, 17.59], [-1.78, 3.08, 18.82], [-1.78, 5.13, 20.04], [-0.0, 4.11, 22.68], [-1.78, 3.08, 23.91], [-1.78, 5.13, 25.13], [-0.0, 4.1, 27.79], [-1.77, 3.08, 29.02], [-1.75, 5.13, 30.24], [-0.42, 2.16, 52.85], [-0.42, 5.24, 53.07], [-0.42, 5.24, 50.86], [-14.82, 0.62, 50.83], [-2.02, 3.7, 50.83], [-0.42, 2.15, 48.6], [-0.42, 5.24, 48.63], [-0.42, 5.24, 46.42], [-14.82, 0.62, 46.42], [-2.02, 3.7, 46.42], [-0.42, 2.16, 44.19], [-0.42, 5.24, 44.19], [-0.42, 5.24, 41.97], [-14.82, 0.62, 41.97], [-2.02, 3.7, 41.97], [-0.42, 2.16, 39.75], [-0.42, 5.24, 39.75], [-0.42, 5.24, 37.52], [-14.82, 0.62, 37.52], [-2.02, 3.7, 37.52], [-0.4, 2.15, 35.23], [-0.41, 5.3, 35.3], [-0.42, 5.24, 33.12], [-14.86, 0.58, 33.21], [-2.03, 3.71, 33.28], [-6.82, 2.16, 52.85], [-6.82, -0.92, 53.07], [-6.82, -0.92, 50.86], [-5.22, 3.7, 50.83], [-8.42, 3.7, 50.83], [-6.82, 2.15, 48.6], [-6.82, -0.92, 48.63], [-6.82, -0.92, 46.42], [-5.22, 3.7, 46.42], [-8.42, 3.7, 46.42], [-6.82, 2.16, 44.19], [-6.82, -0.92, 44.19], [-6.82, -0.92, 41.97], [-5.22, 3.7, 41.97], [-8.42, 3.7, 41.97], [-6.82, 2.16, 39.75], [-6.82, -0.92, 39.75], [-6.82, -0.92, 37.52], [-5.22, 3.7, 37.52], [-8.42, 3.7, 37.52], [-6.82, 2.15, 35.21], [-6.83, -0.86, 35.3], [-6.82, -0.92, 33.12], [-5.22, 3.7, 33.27], [-8.39, 3.67, 33.23], [-3.62, 5.24, 52.85], [-3.62, 2.16, 53.07], [-3.62, 2.16, 50.86], [-2.02, 0.62, 50.83], [-5.22, 0.62, 50.83], [-3.62, 5.23, 48.6], [-3.62, 2.16, 48.63], [-3.62, 2.16, 46.42], [-2.02, 0.62, 46.42], [-5.22, 0.62, 46.42], [-3.62, 5.24, 44.19], [-3.62, 2.16, 44.19], [-3.62, 2.16, 41.97], [-2.02, 0.62, 41.97], [-5.22, 0.62, 41.97], [-3.62, 5.24, 39.75], [-3.62, 2.16, 39.75], [-3.62, 2.16, 37.52], [-2.02, 0.62, 37.52], [-5.22, 0.62, 37.52], [-3.62, 5.26, 35.22], [-3.63, 2.08, 35.33], [-3.62, 2.16, 33.17], [-2.0, 0.64, 33.14], [-5.23, 0.64, 33.14], [-13.22, 2.16, 52.85], [-13.22, -0.92, 53.07], [-13.22, -0.92, 50.86], [-11.62, 3.7, 50.83], [-14.82, -2.46, 50.83], [-13.23, 2.15, 48.6], [-13.22, -0.92, 48.63], [-13.22, -0.92, 46.42], [-11.62, 3.7, 46.42], [-14.82, -2.46, 46.42], [-13.22, 2.16, 44.19], [-13.22, -0.92, 44.19], [-13.22, -0.92, 41.97], [-11.62, 3.7, 41.97], [-14.82, -2.46, 41.97], [-13.22, 2.16, 39.75], [-13.22, -0.92, 39.75], [-13.22, -0.92, 37.52], [-11.62, 3.7, 37.52], [-14.82, -2.46, 37.52], [-13.23, 2.16, 35.21], [-13.25, -0.94, 35.31], [-13.22, -0.93, 33.15], [-11.59, 3.72, 33.23], [-14.79, -2.49, 33.15], [-10.02, -0.92, 52.85], [-10.02, 2.16, 53.07], [-10.02, 2.16, 50.86], [-8.42, 0.62, 50.83], [-11.62, 0.62, 50.83], [-10.03, -0.93, 48.6], [-10.02, 2.16, 48.63], [-10.02, 2.16, 46.42], [-8.42, 0.62, 46.42], [-11.62, 0.62, 46.42], [-10.02, -0.92, 44.19], [-10.02, 2.16, 44.19], [-10.02, 2.16, 41.97], [-8.42, 0.62, 41.97], [-11.62, 0.62, 41.97], [-10.02, -0.92, 39.75], [-10.02, 2.16, 39.75], [-10.02, 2.16, 37.52], [-8.42, 0.62, 37.52], [-11.62, 0.62, 37.52], [-10.0, -0.91, 35.22], [-10.01, 2.12, 35.32], [-10.02, 2.15, 33.15], [-8.44, 0.6, 33.14], [-11.65, 0.64, 33.21]], "relaxed_positions_A": [[-12.45, 1.02, 7.41], [-14.23, -0.01, 8.65], [-14.23, 2.05, 9.86], [-12.45, 1.03, 12.5], [-14.22, 0.0, 13.72], [-14.22, 2.05, 14.95], [-12.45, 1.03, 17.59], [-14.22, 0.0, 18.82], [-14.22, 2.05, 20.04], [-12.45, 1.03, 22.68], [-14.22, 0.0, 23.91], [-14.22, 2.05, 25.13], [-12.44, 1.03, 27.79], [-14.23, 0.0, 29.0], [-14.22, 2.05, 30.25], [-8.89, 1.02, 7.41], [-10.67, -0.01, 8.65], [-10.67, 2.05, 9.86], [-8.89, 1.03, 12.5], [-10.67, 0.0, 13.72], [-10.67, 2.05, 14.95], [-8.89, 1.03, 17.59], [-10.67, 0.0, 18.82], [-10.67, 2.05, 20.04], [-8.89, 1.03, 22.68], [-10.67, 0.0, 23.91], [-10.67, 2.05, 25.13], [-8.89, 1.02, 27.79], [-10.66, 0.0, 29.01], [-10.66, 2.06, 30.22], [-10.67, 4.1, 7.41], [-12.45, 3.07, 8.65], [-12.45, -1.03, 9.86], [-10.67, -2.05, 12.5], [-12.45, 3.08, 13.72], [-12.45, -1.03, 14.95], [-10.67, -2.05, 17.59], [-12.45, 3.08, 18.82], [-12.45, -1.03, 20.04], [-10.67, -2.05, 22.68], [-12.45, 3.08, 23.91], [-12.45, -1.03, 25.13], [-10.67, -2.04, 27.79], [-12.45, 3.08, 29.01], [-12.45, -1.02, 30.23], [-5.34, 1.02, 7.41], [-7.12, -0.01, 8.65], [-7.12, 2.05, 9.86], [-5.33, 1.03, 12.5], [-7.11, 0.0, 13.72], [-7.11, 2.05, 14.95], [-5.33, 1.03, 17.59], [-7.11, 0.0, 18.82], [-7.11, 2.05, 20.04], [-5.33, 1.03, 22.68], [-7.11, 0.0, 23.91], [-7.11, 2.05, 25.13], [-5.33, 1.02, 27.79], [-7.11, 0.0, 29.01], [-7.11, 2.06, 30.25], [-7.12, 4.1, 7.41], [-8.89, 3.07, 8.65], [-8.89, -1.03, 9.86], [-7.11, 4.11, 12.5], [-8.89, 3.08, 13.72], [-8.89, -1.03, 14.95], [-7.11, 4.11, 17.59], [-8.89, 3.08, 18.82], [-8.89, -1.03, 20.04], [-7.11, 4.11, 22.68], [-8.89, 3.08, 23.91], [-8.89, -1.03, 25.13], [-7.11, 4.11, 27.79], [-8.88, 3.08, 29.0], [-8.89, -1.03, 30.25], [-1.78, 1.02, 7.41], [-3.56, -0.01, 8.65], [-3.56, 2.05, 9.86], [-1.78, 1.03, 12.5], [-3.56, 0.0, 13.72], [-3.56, 2.05, 14.95], [-1.78, 1.03, 17.59], [-3.56, 0.0, 18.82], [-3.56, 2.05, 20.04], [-1.78, 1.03, 22.68], [-3.56, 0.0, 23.91], [-3.56, 2.05, 25.13], [-1.78, 1.03, 27.8], [-3.56, 0.0, 29.02], [-3.56, 2.06, 30.22], [-3.56, 4.1, 7.41], [-5.34, 3.07, 8.65], [-5.34, 5.13, 9.86], [-3.56, 4.11, 12.5], [-5.33, 3.08, 13.72], [-5.33, 5.13, 14.95], [-3.56, 4.11, 17.59], [-5.33, 3.08, 18.82], [-5.33, 5.13, 20.04], [-3.56, 4.11, 22.68], [-5.33, 3.08, 23.91], [-5.33, 5.13, 25.13], [-3.56, 4.12, 27.79], [-5.34, 3.08, 29.0], [-5.35, 5.13, 30.24], [-14.23, -2.06, 7.41], [-0.0, 6.15, 8.65], [-0.0, 2.05, 9.86], [-14.22, -2.05, 12.5], [0.0, 0.0, 13.72], [-16.0, -1.03, 14.95], [-14.22, -2.05, 17.59], [0.0, 0.0, 18.82], [-16.0, -1.03, 20.04], [-14.22, -2.05, 22.68], [0.0, 0.0, 23.91], [-16.0, -1.03, 25.13], [-14.22, -2.06, 27.79], [-16.0, 3.08, 29.01], [-16.0, -1.02, 30.25], [-0.0, 4.1, 7.41], [-1.78, 3.07, 8.65], [-1.78, 5.13, 9.86], [0.0, 4.11, 12.5], [-1.78, 3.08, 13.72], [-1.78, 5.13, 14.95], [0.0, 4.11, 17.59], [-1.78, 3.08, 18.82], [-1.78, 5.13, 20.04], [0.0, 4.11, 22.68], [-1.78, 3.08, 23.91], [-1.78, 5.13, 25.13], [0.0, 4.11, 27.79], [-1.77, 3.08, 29.01], [-1.77, 5.13, 30.24], [-0.41, 2.16, 52.87], [-0.41, 5.24, 53.08], [-0.42, 5.23, 50.88], [-14.82, 0.62, 50.85], [-2.02, 3.7, 50.85], [-0.42, 2.15, 48.62], [-0.41, 5.24, 48.65], [-0.42, 5.23, 46.44], [-14.82, 0.61, 46.44], [-2.02, 3.69, 46.44], [-0.42, 2.15, 44.21], [-0.42, 5.23, 44.21], [-0.42, 5.23, 41.99], [-14.82, 0.61, 41.99], [-2.02, 3.69, 41.99], [-0.42, 2.15, 39.76], [-0.42, 5.23, 39.76], [-0.42, 5.23, 37.54], [-14.82, 0.61, 37.54], [-2.02, 3.69, 37.54], [-0.41, 2.15, 35.29], [-0.39, 5.28, 35.32], [-0.42, 5.23, 33.15], [-14.85, 0.59, 33.16], [-2.03, 3.7, 33.26], [-6.82, 2.16, 52.87], [-6.82, -0.92, 53.08], [-6.82, -0.92, 50.88], [-5.22, 3.7, 50.85], [-8.42, 3.7, 50.85], [-6.82, 2.15, 48.62], [-6.82, -0.92, 48.65], [-6.82, -0.93, 46.44], [-5.22, 3.69, 46.44], [-8.42, 3.69, 46.44], [-6.82, 2.15, 44.21], [-6.82, -0.93, 44.21], [-6.82, -0.93, 41.99], [-5.22, 3.69, 41.99], [-8.42, 3.69, 41.99], [-6.82, 2.15, 39.76], [-6.82, -0.93, 39.76], [-6.82, -0.93, 37.54], [-5.22, 3.69, 37.54], [-8.42, 3.69, 37.54], [-6.82, 2.15, 35.28], [-6.84, -0.88, 35.32], [-6.82, -0.93, 33.15], [-5.22, 3.7, 33.25], [-8.39, 3.67, 33.18], [-3.61, 5.24, 52.87], [-3.61, 2.16, 53.08], [-3.62, 2.15, 50.88], [-2.02, 0.62, 50.85], [-5.22, 0.62, 50.85], [-3.62, 5.23, 48.62], [-3.61, 2.16, 48.65], [-3.62, 2.15, 46.44], [-2.02, 0.61, 46.44], [-5.22, 0.61, 46.44], [-3.62, 5.23, 44.21], [-3.62, 2.15, 44.21], [-3.62, 2.15, 41.99], [-2.02, 0.61, 41.99], [-5.22, 0.61, 41.99], [-3.62, 5.23, 39.76], [-3.62, 2.15, 39.76], [-3.62, 2.15, 37.54], [-2.02, 0.61, 37.54], [-5.22, 0.61, 37.54], [-3.62, 5.24, 35.3], [-3.63, 2.09, 35.35], [-3.62, 2.16, 33.19], [-2.0, 0.63, 33.14], [-5.23, 0.63, 33.13], [-13.22, 2.16, 52.87], [-13.22, -0.92, 53.08], [-13.22, -0.92, 50.88], [-11.62, 3.7, 50.85], [-14.82, -2.46, 50.85], [-13.22, 2.15, 48.62], [-13.22, -0.92, 48.65], [-13.22, -0.93, 46.44], [-11.62, 3.69, 46.44], [-14.82, -2.46, 46.44], [-13.22, 2.15, 44.21], [-13.22, -0.93, 44.21], [-13.22, -0.93, 41.99], [-11.62, 3.69, 41.99], [-14.82, -2.46, 41.99], [-13.22, 2.15, 39.76], [-13.22, -0.93, 39.76], [-13.22, -0.93, 37.54], [-11.62, 3.69, 37.54], [-14.82, -2.46, 37.54], [-13.23, 2.16, 35.29], [-13.27, -0.94, 35.33], [-13.22, -0.93, 33.17], [-11.6, 3.71, 33.23], [-14.8, -2.49, 33.1], [-10.02, -0.92, 52.87], [-10.02, 2.16, 53.08], [-10.02, 2.15, 50.88], [-8.42, 0.62, 50.85], [-11.62, 0.62, 50.85], [-10.02, -0.93, 48.62], [-10.02, 2.16, 48.65], [-10.02, 2.15, 46.44], [-8.42, 0.61, 46.44], [-11.62, 0.61, 46.44], [-10.02, -0.93, 44.21], [-10.02, 2.15, 44.21], [-10.02, 2.15, 41.99], [-8.42, 0.61, 41.99], [-11.62, 0.61, 41.99], [-10.02, -0.93, 39.76], [-10.02, 2.15, 39.76], [-10.02, 2.15, 37.54], [-8.42, 0.61, 37.54], [-11.62, 0.61, 37.54], [-10.01, -0.92, 35.29], [-9.98, 2.13, 35.34], [-10.02, 2.15, 33.18], [-8.43, 0.6, 33.09], [-11.64, 0.64, 33.22]], "largest_force_eV_per_A": 0.078}, "run_times": ["structure search with the learned potential PET-MAD and D3 (260 atoms): 472 s on 16 vCPUs (Intel Xeon).", "r²SCAN+rVV10 potentials and edges of a bulk crystal in our DFT code, 2 runs (3 to 5 atoms): 3 to 4 s each on 16 vCPUs (AMD EPYC).", "HSE06 band edges of a bulk crystal in our DFT code, 2 runs (3 to 5 atoms): 6 to 7 s each on 16 vCPUs (Intel Xeon).", "r²SCAN+rVV10 relaxation of a slab in our DFT code, 2 runs (260 atoms): 784 to 1,530 s each on 60 vCPUs (AMD EPYC, Intel Xeon).", "r²SCAN+rVV10 single point of a slab in our DFT code, 2 runs (260 atoms): 299 to 490 s each on 60 vCPUs (AMD EPYC, Intel Xeon).", "r²SCAN+rVV10 relaxation of a slab in our DFT code, 3 runs (125 to 135 atoms): 99 to 170 s each on 16 vCPUs (AMD EPYC).", "r²SCAN+rVV10 single point of a slab in our DFT code, 3 runs (125 to 135 atoms): 79 to 124 s each on 16 vCPUs (AMD EPYC)."]}